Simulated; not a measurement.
{"material": "Im-3m Fe(100) on I-42d CaGeN₂(001)", "family": "metals on semiconductors and insulators", "design": {"substrate": "CaGeN2", "film": "Fe", "fit": 1}, "method": "One abrupt interface between two stoichiometric slabs in vacuum, at 0 K, with the film strained to the substrate. Indices are on the axes of each space group's standard setting. Each crystal was relaxed beforehand in r²SCAN+rVV10 in VASP. The learned potential PET-MAD ranked its faces and endings, and with D3 chose the arrangement, and but for magnetic metals and some other magnets set the film's thinning and inner displacements and each slab's far face, which DFT holds as they are. r²SCAN+rVV10 in our DFT code (PAW, 480 eV, dipole correction) relaxed up to 6 Å on each side of the interface, and the same atoms of each slab alone, for up to three pairs of endings. The values are those of the pair with the highest work of separation less the cost of its two cuts, which is the potential's less what the bare slabs gain in DFT. Band edges are those of the unstrained bulk crystals in HSE06, plus any spin–orbit shift from r²SCAN in VASP, lined up by the atoms' potentials in each slab's middle, and followed to the interface along any field there.", "check_against_measurements": {"summary": "The barriers were compared with published measurements on 249 pairs, whatever face was measured and with a pair's two barriers related by its measured gap, and were 0.45 eV off for electrons and 0.53 for holes (root mean square), with the largest misses on wide gaps. Their differences between two substrates under one metal beat predicting none, though for electrons only narrowly without the gaps of over 5 eV, but those between two metals on one substrate didn't: they were 0.44 eV off against 0.38, though 70% of those measured at 0.2 eV or more had the right sign. The works were compared with those of 62 pairs, mostly from liquid drops on ceramics or glass and then raised by 28% (the median by which the solid metals' calculated surface energies exceed their liquids' measured surface tensions), and were 0.76 J/m² too high on average, most of all on nitrides, SiC and diamond, and their differences were worse than predicting none (1.04 against 0.54 J/m²). The dipole is unchecked. Where two metals' barriers were calculated to differ by 0.65 eV or more, the measured difference was typically a third of that, so a ranking of metals is the calculation's, and may not hold in real contacts. The 25 electron barriers that were calculated at 0.6 eV or less, with 1.5 eV or more for holes, were 0.5 eV too low on average. About a fifth of the library was added after this comparison: most of its magnets, ordered alloys and semimetals, every crystal of over 24 atoms, and those with Pr, Nd or a noble gas. Eleven electron barriers with those metals, seven of them Cr's, were then 0.77 eV off, or 0.43 without Cr on BN, which was 2.2 eV too low. Three more were stopped unfinished.", "properties": {"electron barrier": {"bar": "missed, with an error in a change of substrate of 0.63 eV, against a bar of 0.40 and 1.31 for predicting no change", "least_change_taken_as_resolved": "0.65 eV"}, "hole barrier": {"bar": "missed, with an error in a change of substrate of 0.80 eV, against a bar of 0.40 and 1.71 for predicting no change", "least_change_taken_as_resolved": "0.8 eV"}}, "failed": {"a barrier's change between two metals on one substrate": "an error of 0.44 eV, against a bar of 0.40 and 0.38 for predicting no change", "work of separation": "an error in a change of 1.04 J/m², against a bar of 0.45 and 0.54 for predicting no change"}}, "known_limit": "Against measurements of liquid metals on crystals with a gap, this method's works of separation did worse than predicting no change. They are those of ideal, clean faces, and can be many times the measured ones, above all on diamond, SiC and nitrides.", "warnings": ["Nothing tests how far the two crystals would react in time, or whether this interface could be grown. Other faces, endings or oxygen contents can give very different values."], "caution": "Some of these results are doubtful; see the notes after them.", "substrate": {"formula": "CaGeN2", "space_group": "I-42d", "lattice_lengths_A": [5.435, 5.435, 7.067], "face": "(001)", "cells_in_the_ending": 1, "outer_planes_before_relaxing": "N, CaGe at 0.9 Å, N₂ at 1.8 Å, CaGe at 2.7 Å (the cut goes through a plane of N₂, and leaves it partly filled, with N)", "on_the_relaxed_bare_face": "each element's outermost atom lies at a depth of 0.0 Å for N, 0.4 Å for Ca and 0.7 Å for Ge", "hse06_gap_eV": 4.01, "r2scan_rvv10_gap_without_spin_orbit_coupling_eV": 3.28, "spin_orbit_coupling_included": true, "bare_ionisation_energy_eV": 5.29, "bare_electron_affinity_eV": 1.28}, "film": {"formula": "Fe", "space_group": "Im-3m", "lattice_lengths_A": [2.855, 2.855, 2.855], "face": "(100)", "cells_in_the_ending": 1, "outer_planes_before_relaxing": "Fe, Fe at 1.4 Å, Fe at 2.9 Å", "note": "The lattice lengths are the unstrained crystal's, and the bare levels the strained film's.", "bare_work_function_eV": 4.11}, "fit": "4 cells of Fe(100) on 1 of CaGeN₂(001), with [010] along [010], in 29.5 Å² and 80 atoms; the film is strained by −4.8% and −4.8% in the plane and +5.3% along its normal", "values": {"electron_barrier_eV": 1.81, "hole_barrier_eV": 2.2, "work_of_separation_J_per_m2": 2.64, "shortest_distance_across_A": 1.96, "interface_dipole_eV": 1.02}, "standard_errors": {}, "definitions": {"electron_barrier_eV": "The substrate's conduction edge less the Fermi level.", "hole_barrier_eV": "The Fermi level less the substrate's valence edge.", "work_of_separation_J_per_m2": "The energy to part the interface into two relaxed slabs, with the film still strained.", "shortest_distance_across_A": "The shortest distance between an atom of the substrate and one of the film.", "interface_dipole_eV": "How far joining raises the film's levels against the substrate's, from where a common vacuum level puts them."}, "search": ["the learned potential PET-MAD, with D3's dispersion, relaxed 32 placings, and has a work of separation of 4.39 J/m² for this one", "CaGeN₂ ends, before relaxing and in one cell of its face, in N, CaGe at 0.9 Å, N₂ at 1.8 Å, CaGe at 2.7 Å (the cut goes through a plane of N₂, and leaves it partly filled, with N)", "the potential has no spin, and was given Cr in place of Fe", "in the search, ferromagnetic Fe kept its bulk's structure throughout"], "other_endings": [], "bonding": "shortest distance across 1.96 Å (Fe–N, the film's atom first); contacts within 1.17 times their covalent radii and 0.7 Å of both atoms' shortest: Fe–N 16.9 per nm² at 1.96–2.11 Å, Fe–Ge 3.4 per nm² at 2.52 Å", "structure": {"cell_A": [[5.435, 0.0, 0.0], [0.0, 5.435, 0.0], [0.0, 0.0, 46.08]], "symbols": "N Ca Ge N N Ca Ge N N Ca Ge N N Ca Ge N N Ca Ge N N Ca Ge N N Ca Ge N N Ca Ge N N Ca Ge N N Ca Ge N N Ca Ge N Fe Fe Fe Fe Fe Fe Fe Fe Fe Fe Fe Fe Fe Fe Fe Fe Fe Fe Fe Fe Fe Fe Fe Fe Fe Fe Fe Fe Fe Fe Fe Fe Fe Fe Fe Fe", "substrate_atoms": 44, "positions_from_the_learned_potential_A": [[0.78, 1.96, 6.88], [2.79, 2.73, 7.27], [0.26, 0.45, 7.56], [4.09, 0.88, 8.36], [1.36, 4.58, 8.27], [0.1, 2.78, 9.2], [2.73, 5.41, 9.23], [3.63, 4.01, 10.05], [1.81, 1.28, 10.18], [5.41, 0.0, 11.01], [2.73, 2.69, 11.0], [1.35, 3.63, 11.85], [4.07, 1.78, 11.92], [2.72, 5.44, 12.77], [0.0, 2.72, 12.77], [0.93, 1.36, 13.65], [4.51, 4.08, 13.65], [2.72, 2.72, 14.53], [0.0, 5.44, 14.53], [4.08, 0.93, 15.42], [1.36, 4.51, 15.42], [0.0, 2.72, 16.3], [2.72, 5.44, 16.3], [3.65, 4.08, 17.18], [1.79, 1.36, 17.18], [0.0, 5.44, 18.07], [2.72, 2.72, 18.07], [1.36, 3.65, 18.95], [4.08, 1.79, 18.95], [2.72, 5.44, 19.83], [0.0, 2.72, 19.83], [0.93, 1.39, 20.79], [4.5, 4.09, 20.69], [2.76, 2.73, 21.73], [5.42, 5.43, 21.57], [4.09, 0.87, 22.57], [1.3, 4.52, 22.55], [0.05, 2.63, 23.38], [2.71, 5.38, 23.45], [3.6, 3.88, 24.11], [1.82, 1.33, 24.36], [5.42, 5.32, 24.57], [2.69, 2.72, 25.43], [5.38, 5.32, 26.76], [4.04, 1.25, 39.2], [5.4, 5.32, 37.69], [4.04, 1.25, 36.19], [5.4, 5.32, 34.69], [4.04, 1.25, 33.18], [5.4, 5.32, 31.68], [4.04, 1.25, 30.18], [5.4, 5.32, 28.68], [4.04, 1.25, 27.17], [1.32, 1.25, 39.2], [2.68, 5.32, 37.69], [1.32, 1.25, 36.19], [2.68, 5.32, 34.69], [1.32, 1.25, 33.18], [2.68, 5.32, 31.68], [1.32, 1.25, 30.18], [2.68, 5.32, 28.68], [1.32, 1.25, 27.17], [4.04, 3.96, 39.2], [5.4, 2.61, 37.69], [4.04, 3.96, 36.19], [5.4, 2.61, 34.69], [4.04, 3.96, 33.18], [5.4, 2.61, 31.68], [4.04, 3.96, 30.18], [5.4, 2.61, 28.68], [4.04, 3.96, 27.17], [1.32, 3.96, 39.2], [2.68, 2.61, 37.69], [1.32, 3.96, 36.19], [2.68, 2.61, 34.69], [1.32, 3.96, 33.18], [2.68, 2.61, 31.68], [1.32, 3.96, 30.18], [2.68, 2.61, 28.68], [1.32, 3.96, 27.17]], "relaxed_positions_A": [[0.78, 1.96, 6.88], [2.79, 2.73, 7.27], [0.26, 0.45, 7.56], [4.09, 0.88, 8.36], [1.36, 4.58, 8.27], [0.1, 2.78, 9.2], [2.73, 5.41, 9.23], [3.63, 4.01, 10.05], [1.81, 1.28, 10.18], [5.41, 0.0, 11.01], [2.73, 2.69, 11.0], [1.35, 3.63, 11.85], [4.07, 1.78, 11.92], [2.72, 5.44, 12.77], [0.0, 2.72, 12.77], [0.93, 1.36, 13.65], [4.51, 4.08, 13.65], [2.72, 2.72, 14.53], [0.0, 5.44, 14.53], [4.08, 0.93, 15.42], [1.36, 4.51, 15.42], [0.0, 2.72, 16.3], [2.72, 5.44, 16.3], [3.65, 4.08, 17.18], [1.79, 1.36, 17.18], [0.0, 5.44, 18.07], [2.72, 2.72, 18.07], [1.36, 3.65, 18.95], [4.08, 1.79, 18.95], [2.72, 5.44, 19.83], [0.0, 2.72, 19.83], [0.93, 1.38, 20.74], [4.5, 4.06, 20.74], [2.73, 2.72, 21.78], [5.44, 5.43, 21.58], [4.12, 0.89, 22.54], [1.34, 4.55, 22.53], [0.01, 2.71, 23.24], [2.73, 5.43, 23.42], [3.62, 3.95, 24.14], [1.82, 1.45, 24.19], [5.45, 5.39, 24.77], [2.53, 2.85, 25.32], [5.25, 5.35, 26.99], [3.9, 1.23, 39.59], [5.26, 5.31, 38.09], [3.9, 1.23, 36.58], [5.26, 5.31, 35.08], [3.9, 1.23, 33.58], [5.26, 5.31, 32.05], [3.89, 1.24, 30.5], [5.26, 5.28, 29.02], [3.9, 1.35, 27.4], [1.18, 1.23, 39.59], [2.54, 5.31, 38.09], [1.18, 1.23, 36.58], [2.54, 5.31, 35.08], [1.18, 1.23, 33.58], [2.54, 5.31, 32.05], [1.18, 1.23, 30.5], [2.54, 5.3, 28.98], [1.18, 1.23, 27.5], [3.9, 3.95, 39.59], [5.26, 2.59, 38.09], [3.9, 3.95, 36.58], [5.26, 2.59, 35.08], [3.9, 3.95, 33.58], [5.26, 2.58, 32.05], [3.9, 3.95, 30.52], [5.26, 2.61, 28.98], [3.86, 4.0, 27.38], [1.18, 3.95, 39.59], [2.54, 2.59, 38.09], [1.18, 3.95, 36.58], [2.54, 2.59, 35.08], [1.18, 3.95, 33.58], [2.54, 2.59, 32.05], [1.19, 3.94, 30.52], [2.54, 2.6, 28.98], [1.25, 3.83, 27.25]], "largest_force_eV_per_A": 0.076}, "notes_on_the_results": {"warnings": ["CaGeN₂'s bare levels, and so the dipole, are those of its partly filled plane, and may be far from a real surface's. So may the line-up, where the crystals hardly bond.", "The joined cell has rearranged, moving an atom of N in CaGeN₂ by 2.4 Å, and another search could end elsewhere.", "The crystals have begun to react or mix, and the values include that. These atoms have lost at least half of their shortest bonds to their own crystal, and are bonded to the other: 1 N of CaGeN₂ (from Ge to Fe)."]}, "run_times": ["structure search with the learned potential PET-MAD and D3 (80 atoms): 140 s on 16 vCPUs (AMD EPYC).", "r²SCAN+rVV10 potentials and edges of a bulk crystal in our DFT code (8 atoms): 5 s on 16 vCPUs (AMD EPYC).", "HSE06 band edges of a bulk crystal in our DFT code (8 atoms): 9 s on 16 vCPUs (Intel Xeon).", "r²SCAN+rVV10 relaxation of a slab in our DFT code, 4 runs (36 to 80 atoms): 41 to 1,577 s each on 16 vCPUs (AMD EPYC).", "r²SCAN+rVV10 single point of a slab in our DFT code, 3 runs (36 to 80 atoms): 48 to 294 s each on 16 vCPUs (AMD EPYC)."]}